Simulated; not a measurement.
{"property": "nucleation of a metal on a surface: a small cluster, flat against heaped", "metal": "Zn", "atoms": 3, "substrate": "Ir(111)", "series": ["Zn clusters on Ir(111), by the number of atoms", "Clusters of 3 atoms on Ir(111), by the metal", "Clusters of 3 Zn atoms, by the substrate"], "slab": "The slab was cut from the bulk crystal, and its lowest 32 atoms are held. Its cell has 64 atoms.", "method": "Plane-wave PAW DFT, with a dipole correction, a 3×3 k-mesh and 0.15 eV of Gaussian smearing, from which the energies are extrapolated to none. r²SCAN+rVV10 (cutoff 570 eV) chose the structures. RPBE (420 eV) and PBEsol (420 eV) relaxed those again wherever they give a value, with no wider search. Each of these has its own lattice constant. In the DFT code each final energy had a search for lower electronic states with collinear spins, which doesn't try every magnetic order. There is no spin–orbit, zero-point or thermal term, and no vibrations were calculated. The free atom is in each method's lowest state, which needn't be the real atom's.", "search": "The learned potentials PET-MAD-S v1.6.0 and PET-OMat-S v1.0.0 (with D3) relaxed 200 random, grown and altered starts, and any that split or came within 4.3 Å of its periodic image was dropped. r²SCAN+rVV10 at 450 eV on a 2×2 k-mesh shifted off Γ began to relax 11 of their low structures, and went on with 6, of which 3 had the full settings. A potential also chose some of the relaxations' steps, but every structure here ends on DFT's own forces (at most 0.06 eV/Å, or 0.08 in the other relaxed methods).", "definitions": "A cluster is heaped if an atom sits on top of others, or stands over 1.2 Å above one and clearly further from the slab, so an upright one counts. Any other is called flat, and can be tilted, puckered or even three-dimensional. Either may be a saddle. One under which a bond of the slab has parted counts apart, as reacted. Reactions, alloying and defects weren't searched for. But for their difference, the energies are of the lower of flat and heaped, and a positive binding is a gain.", "known_errors": "This method missed our own marks against measurements. In r²SCAN+rVV10, dimers' binding on metals had a median error of 47% (0.09 eV; always guessing the measured median gives 34%), too strong in 6 of 14, with the right sign in 10 of 11 changes over 0.1 eV. Lone atoms' binding, nearly all on metals, had a median error of 26% (0.53 eV; always guessing the measured median gives 15%), too strong in 21 of 26, with the right sign in 48 of 62 changes over 0.1 eV. Whether the flat cluster of six is the lower gave the observed wetting in 50 of 59 pairs, and wrongly said 'wets' in 9 and 'does not wet' in 0, while guessing that metals alone are wetted gets 50. No nitride, silica or passivated face was among these. A search of twice the effort from another seed, on 25 random pairs of this sort, ended over 0.1 eV lower for 8 of 129 structures and as much higher for 1 (by at most 1.2 eV, or 11% of that one's binding against free atoms). It found 6 forms that the first hadn't, and missed 3. With a denser mesh (and a metal one layer thicker) or a wider sheet, the binding per atom of 12 clusters of four against free atoms moved by at most 0.09 eV (2%). Heaped less flat moved by at most 0.11 eV (10% of its mean size), but for one case whose new search missed the lowest heap, by 2.0 eV.", "energies_eV": {"binding per atom, against lone adatoms": {"r²SCAN+rVV10": 0.13, "RPBE": 0.06, "PBEsol": 0.11}, "binding of the last atom, against a lone adatom": {"r²SCAN+rVV10": 0.34, "RPBE": 0.21, "PBEsol": 0.31}, "energy per atom over the bulk metal": {"r²SCAN+rVV10": -0.52, "RPBE": -0.5, "PBEsol": -0.47}, "binding per atom, against free atoms": {"r²SCAN+rVV10": 2.2, "RPBE": 1.24, "PBEsol": 2.05}}, "agreement_on_the_sign": {"binding per atom, against lone adatoms": "all 3 methods agree"}, "forms_not_found": {"heaped": "Of the heaped structures that r²SCAN+rVV10 followed, 4 became flat."}, "structures_in_r²SCAN+rVV10": {"surface_cell_ang": [[10.84, 0.0], [5.42, 9.39]], "flat": {"shape": "planar", "raised_atoms": 0, "distances_between_neighbours_ang": [2.63, 2.63, 2.63], "each_atom's_nearest_in_the_slab_ang": ["Ir 2.56, Ir 2.56, Ir 2.58", "Ir 2.56, Ir 2.56, Ir 2.58", "Ir 2.56, Ir 2.56, Ir 2.58"], "heights_over_the_clean_slab's_highest_atom_but_H_ang": [2.04, 2.04, 2.04], "largest_move_of_a_slab_atom_but_H_ang": 0.08, "bader_charge_e": 1.05, "atoms'_Hirshfeld_moments_muB": [0.0, 0.0, 0.0], "moment_of_the_cell_muB": 0.0, "work_function_eV": 4.69, "binding_within_the_cluster_lifted_off_and_frozen_eV": 0.46, "binding_of_that_frozen_cluster_to_the_slab_eV": 6.15, "distance_to_its_periodic_image_ang": 8.2, "atoms_from_its_middle_ang": ["Zn -1.32 -0.76 0.00", "Zn 1.32 -0.76 0.00", "Zn 0.00 1.52 0.00"], "nearest_slab_atoms_ang": ["Ir -1.42 0.82 -2.01", "Ir 1.42 0.82 -2.01", "Ir 0.00 -1.64 -2.01", "Ir 2.74 -1.58 -2.00", "Ir 0.00 3.16 -2.00", "Ir -2.74 -1.58 -2.00"]}}, "lone_adatom": {"binding_against_the_free_atom_eV": {"r²SCAN+rVV10": 2.07, "RPBE": 1.17, "PBEsol": 1.94}, "in_r²SCAN+rVV10": {"each_atom's_nearest_in_the_slab_ang": ["Ir 2.52, Ir 2.52, Ir 2.52"], "heights_over_the_clean_slab's_highest_atom_but_H_ang": [1.94], "largest_move_of_a_slab_atom_but_H_ang": 0.07, "bader_charge_e": 0.46, "atoms'_Hirshfeld_moments_muB": [0.0], "moment_of_the_cell_muB": 0.0, "work_function_eV": 5.01}}, "free_atom's_unpaired_electrons": {"r²SCAN+rVV10": 0.0, "RPBE": 0.0, "PBEsol": 0.0}, "bulk_metal_cohesive_energy_eV": {"r²SCAN+rVV10": 1.69, "RPBE": 0.74, "PBEsol": 1.58}, "clean_slab_in_r²SCAN+rVV10": {"work_function_eV": 5.57}, "other_runs": "Those of the lone adatom, the clean slab and the other references are in this pair's record of two atoms, and each smaller cluster's in its own.", "run_times": ["search for a cluster's structures on the learned potential PET-MAD-S v1.6.0 (67 atoms): 282 s on 8 vCPUs (AMD EPYC).", "search for a cluster's structures on the learned potential PET-OMat-S v1.0.0 (67 atoms): 218 s on 8 vCPUs (AMD EPYC).", "r²SCAN+rVV10 points of a first look at a cluster (first steps chosen on PET-MAD-S v1.6.0, corrected to them), in the DFT code, 7 runs (67 atoms): 17 to 40 s each on one H100.", "r²SCAN+rVV10 points of a first look at a cluster (first steps chosen on PET-OMat-S v1.0.0, corrected to them), in the DFT code, 4 runs (67 atoms): 15 to 16 s each on one H100.", "r²SCAN+rVV10 points that relax a cluster (first steps chosen on PET-MAD-S v1.6.0, corrected to them), in the DFT code, 4 runs (67 atoms): 25 to 33 s each on one H100.", "r²SCAN+rVV10 points that relax a cluster, with the search for lower states (first steps chosen on PET-OMat-S v1.0.0, corrected to them), in the DFT code (67 atoms): 44 s on one H100.", "r²SCAN+rVV10 points that relax a cluster, with the search for lower states (first steps chosen on PET-MAD-S v1.6.0, corrected to them), in the DFT code, 2 runs (67 atoms): 47 to 70 s each on one H100.", "RPBE points that relax a cluster, with the search for lower states (first steps chosen on PET-OMat-S v1.0.0, corrected to them), in the DFT code (67 atoms): 26 s on one H100.", "PBEsol points that relax a cluster, with the search for lower states (first steps chosen on PET-OMat-S v1.0.0, corrected to them), in the DFT code (67 atoms): 22 s on one H100.", "r²SCAN+rVV10 single points of a cluster lifted off its slab, with the search for lower states, in the DFT code (3 atoms): 10 s on one H100."]}